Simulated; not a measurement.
{"title": "Ordered monolayers of R–OH (R = octadecyl) on bare α-Al₂O₃(1-102)", "method": "Plane-wave PAW DFT in VASP 6.6.1, at 0 K with no vibrations. rev-vdW-DF2 relaxed the structures, and r²SCAN+rVV10, optB88-vdW and BEEF-vdW are single points on those. The three vdW-DFs use VASP's recommended PAW datasets at 500 eV, and r²SCAN+rVV10 harder ones at 600 eV. The single points have real-space projectors, a dipole correction and on a metal a finer mesh of k-points than the relaxations. Smearing is Gaussian, of 0.15 eV on a metal and otherwise 0.03, and energies are extrapolated to none. At each density, rigid molecules with extended chains were packed from random starts, the learned potential PET-MAD-S with D3 relaxed and varied the best of those, and DFT relaxed the lowest few. The free molecule is the lowest of up to four conformers, with its chain extended. A second search on the potential began from the lowest arrangements of the heads and their protons that it had found with ethyl tails.", "known_errors": "This kind of calculation missed our marks against measured monolayers, each of which was compared at its measured density, or else at the one with the lowest energy per molecule. For 33 layers the change of work function was off by 0.5 to 0.6 eV (69 to 87%, by the functional), mostly too negative, which is about as poor as guessing one value. Only 8 of those were measured from a clean face, and there rev-vdW-DF2 was off by 0.4 eV (56%). The tilts of 22 were off by 23° (109%), mostly too large. The thicknesses of 13 were off by 18%, and the densities of 18 by 19%, both mostly too small. The energies are unchecked. A second, harder search of 55 random layers found a packing over 0.1 eV lower for 3 of them, by up to 0.3 eV (16%). It moved their changes of work function, which depend strongly on the packing, by about 0.14 eV (12%) on average, and by up to 1.6 eV. Finer k-points moved 16 layers' energies by at most 0.02 eV (0.3% on average). The layer is a perfect crystal with at most three molecules in its cell, on a flat face. So small a cell can space the heads unevenly, which overstates a layer's crowding. A real layer has disordered chains, domains and pinholes, and may rebuild the face, as thiolates do on Cu, Ag and Au by binding adatoms. The search started from the stated form of the head, with acidic protons free to move, so another form may be lower. No barrier to forming the layer, or to its falling apart, was calculated. The energies leave out the entropy that a gas loses on binding, and any solvent, so they don't by themselves say which density forms. ", "face": {"name": "bare α-Al₂O₃(1-102)", "made": "The slab was cut from the bulk crystal, with 3 layers of five planes, of which the lowest is held. Its back is bare and relaxed. It keeps the lattice constants of r²SCAN+rVV10, and was relaxed again in each layer's own cell."}, "molecule": {"formula": "C₁₈H₃₈O", "smiles": "OCCCCCCCCCCCCCCCCCC", "R": "octadecyl"}, "equation": "R–OH → RO* + H*", "notation": "* marks what is on the face, and a negative energy is downhill from the clean face and the gas. The H* is on one of the face's anions. A tilt is from the face's normal, and the thickness runs from the clean face's highest atom to each molecule's highest, both other than H, and is averaged over the cell's molecules. The change of work function is that of the vacuum level over the face, against that under the slab. It leaves out band bending.", "layers": [{"molecules_per_nm²": 4.11, "area_per_molecule_Å²": 24.3, "molecules_in_the_cell": 1, "k_points": "4×3", "energy_of_the_equation_per_molecule_eV": {"rev-vdW-DF2": -3.31, "r²SCAN+rVV10": -3.48, "optB88-vdW": -4.0, "BEEF-vdW": -2.56}, "energy_per_area_in_rev-vdW-DF2_eV_per_nm²": -13.6, "change_of_work_function_eV": {"rev-vdW-DF2": -0.51, "r²SCAN+rVV10": -0.46, "optB88-vdW": -0.51, "BEEF-vdW": -0.41}, "tilt_of_each_tail_degrees": [46], "thickness_Å": 17.4, "gauche_bonds_within_the_cell's_tails": 0, "each_molecule's_bonds_to_the_face_Å": ["O–Al 1.83"], "packings_relaxed_with_the_potential": 214, "DFT's_other_packings_above_it_eV_per_molecule": [0.08, 0.1]}, {"molecules_per_nm²": 2.74, "area_per_molecule_Å²": 36.5, "molecules_in_the_cell": 2, "k_points": "2×3", "energy_of_the_equation_per_molecule_eV": {"rev-vdW-DF2": -3.17, "r²SCAN+rVV10": -3.29, "optB88-vdW": -3.83, "BEEF-vdW": -2.6}, "energy_per_area_in_rev-vdW-DF2_eV_per_nm²": -8.7, "change_of_work_function_eV": {"rev-vdW-DF2": -0.61, "r²SCAN+rVV10": -0.57, "optB88-vdW": -0.61, "BEEF-vdW": -0.54}, "tilt_of_each_tail_degrees": [61, 62], "thickness_Å": 12.4, "gauche_bonds_within_the_cell's_tails": 0, "each_molecule's_bonds_to_the_face_Å": ["O–Al 1.81", "O–Al 1.82"], "packings_relaxed_with_the_potential": 480, "DFT's_other_packings_above_it_eV_per_molecule": [0.02, 0.12]}], "between_the_densities": {"molecules_per_nm²_with_the_lowest_energy_per_molecule": {"rev-vdW-DF2": 4.11, "r²SCAN+rVV10": 4.11, "optB88-vdW": 4.11, "BEEF-vdW": 2.74}, "one_density_is_within_0.05_eV_of_the_lowest_in_every_method": true, "energy_of_each_added_molecule_eV": {"from 2.74 to 4.11 per nm²": {"rev-vdW-DF2": -3.6, "r²SCAN+rVV10": -3.9, "optB88-vdW": -4.3, "BEEF-vdW": -2.5}}, "note": "An added molecule's energy is a small difference between two layers, which magnifies their errors several times."}, "structure_of_one_layer": {"molecules_per_nm²": 4.11, "cell_Å": [[4.185, -2.254, 0.0], [2.429, 4.509, 0.0], [0.0, 0.0, 54.0]], "atoms_Å": ["O 1.94 0.21 1.00 held", "O 2.41 2.87 1.00 held", "Al 1.07 1.70 1.41 held", "Al 4.14 2.96 1.41 held", "O 4.37 1.15 1.92 held", "O 3.61 -1.35 1.92 held", "Al 2.88 0.31 2.69 held", "Al 6.16 1.46 2.69 held", "O 1.77 1.75 3.13 held", "O 3.79 3.58 3.13 held", "O 5.49 1.72 4.43", "O 3.48 -0.10 4.43", "Al 4.41 3.18 4.82", "Al 5.29 -0.20 4.82", "O 1.23 0.34 5.54", "O 2.91 2.35 5.54", "Al 2.17 4.02 6.26", "Al 3.03 0.64 6.25", "O 2.84 -1.28 6.61", "O 4.85 0.54 6.63", "O 2.33 0.89 7.96", "O 2.76 3.62 7.96", "Al 5.46 0.14 8.38", "Al 2.13 -1.03 8.30", "O 4.68 1.80 9.07", "O 3.93 -0.70 9.15", "Al 3.13 1.00 9.67", "Al 2.26 4.29 9.95", "O 2.18 2.44 10.08", "O 1.72 -0.21 10.21", "O 5.61 2.56 11.49", "C 4.85 1.61 12.20", "C 4.02 2.23 13.32", "C 3.00 1.25 13.88", "C 2.25 1.78 15.11", "C 1.19 0.81 15.63", "C 0.44 1.35 16.85", "C -0.61 0.38 17.39", "C -1.37 0.92 18.60", "C -2.41 -0.04 19.15", "C -3.17 0.50 20.37", "C -4.21 -0.46 20.92", "C -4.96 0.08 22.14", "C -6.01 -0.88 22.69", "C -6.75 -0.34 23.92", "C -7.80 -1.30 24.47", "C -8.53 -0.78 25.70", "C -9.57 -1.76 26.24", "C -10.29 -1.25 27.49", "H 5.47 0.78 12.57", "H 4.11 1.07 11.52", "H 4.71 2.57 14.11", "H 3.51 3.14 12.94", "H 3.51 0.30 14.15", "H 2.27 0.99 13.09", "H 2.98 2.01 15.91", "H 1.77 2.75 14.86", "H 1.67 -0.15 15.90", "H 0.48 0.58 14.82", "H 1.16 1.60 17.65", "H -0.05 2.31 16.58", "H -1.33 0.13 16.59", "H -0.12 -0.58 17.66", "H -1.86 1.88 18.33", "H -0.64 1.17 19.40", "H -1.93 -1.00 19.42", "H -3.14 -0.29 18.36", "H -2.44 0.75 21.17", "H -3.65 1.46 20.10", "H -3.73 -1.42 21.19", "H -4.94 -0.71 20.13", "H -4.23 0.33 22.93", "H -5.45 1.04 21.87", "H -6.74 -1.12 21.90", "H -5.52 -1.84 22.96", "H -7.23 0.62 23.66", "H -6.01 -0.10 24.71", "H -8.53 -1.53 23.67", "H -7.31 -2.27 24.71", "H -7.79 -0.56 26.50", "H -9.02 0.18 25.46", "H -10.31 -1.97 25.44", "H -9.09 -2.73 26.46", "H -9.58 -1.09 28.31", "H -11.05 -1.97 27.84", "H -10.79 -0.29 27.29", "H 2.14 -0.90 10.86"]}, "run_times": ["rev-vdW-DF2 relaxation of a molecule in VASP, with the learned potential PET-MAD-S choosing the steps, 2 runs (57 atoms): 377 to 434 s each on 32 vCPUs (AMD EPYC).", "single points of a molecule in VASP, in rev-vdW-DF2, optB88-vdW, BEEF-vdW (57 atoms): 462 s on 32 vCPUs (AMD EPYC).", "single points of a molecule in VASP, in r²SCAN+rVV10 (57 atoms): 810 s on 32 vCPUs (AMD EPYC).", "search over packings with the learned potential PET-MAD-S and D3, 6 runs (39 to 87 atoms): 145 to 741 s each on 16 vCPUs (AMD EPYC).", "rev-vdW-DF2 relaxation in VASP, with the learned potential PET-MAD-S choosing the steps, 9 runs (87 to 204 atoms): 519 to 2,996 s each on 32 vCPUs (AMD EPYC, Intel Xeon).", "rev-vdW-DF2 relaxation in VASP, with the learned potential PET-MAD-S choosing the steps, 2 runs (30 atoms): 385 to 643 s each on 16 vCPUs (AMD EPYC).", "single points in VASP, in rev-vdW-DF2, optB88-vdW, BEEF-vdW, 3 runs (87 to 204 atoms): 281 to 1,130 s each on 32 vCPUs (AMD EPYC, Intel Xeon).", "single points in VASP, in r²SCAN+rVV10, 4 runs (30 to 204 atoms): 290 to 2,832 s each on 32 vCPUs (AMD EPYC).", "single points in VASP, in rev-vdW-DF2, with spin, 2 runs (87 to 204 atoms): 393 to 1,493 s each on 32 vCPUs (AMD EPYC).", "single points in VASP, in rev-vdW-DF2, optB88-vdW, BEEF-vdW (30 atoms): 528 s on 16 vCPUs (AMD EPYC).", "search over packings with the learned potential PET-MAD-S and D3, 6 runs (108 to 204 atoms): 686 to 1,913 s each on 32 vCPUs (AMD EPYC, Intel Xeon)."]}